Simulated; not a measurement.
{"title": "Ordered monolayers of R–SiMe₂(NMe₂) (R = 11-hydroxyundecyl) on 4H-SiC(0001), with one OH on each top Si atom", "method": "Plane-wave PAW DFT in VASP 6.6.1, at 0 K with no vibrations. rev-vdW-DF2 relaxed the structures, and r²SCAN+rVV10, optB88-vdW and BEEF-vdW are single points on those. The three vdW-DFs use VASP's recommended PAW datasets at 500 eV, and r²SCAN+rVV10 harder ones at 600 eV. The single points have real-space projectors, a dipole correction and on a metal a finer mesh of k-points than the relaxations. Smearing is Gaussian, of 0.15 eV on a metal and otherwise 0.03, and energies are extrapolated to none. At each density, rigid molecules with extended chains were packed from random starts, the learned potential PET-MAD-S with D3 relaxed and varied the best of those, and DFT relaxed the lowest few. The free molecule is the lowest of up to four conformers, with its chain extended.", "known_errors": "This kind of calculation missed our marks against measured monolayers, each of which was compared at its measured density, or else at the one with the lowest energy per molecule. For 33 layers the change of work function was off by 0.5 to 0.6 eV (69 to 87%, by the functional), mostly too negative, which is about as poor as guessing one value. Only 8 of those were measured from a clean face, and there rev-vdW-DF2 was off by 0.4 eV (56%). The tilts of 22 were off by 23° (109%), mostly too large. The thicknesses of 13 were off by 18%, and the densities of 18 by 19%, both mostly too small. The energies are unchecked. A second, harder search of 55 random layers found a packing over 0.1 eV lower for 3 of them, by up to 0.3 eV (16%). It moved their changes of work function, which depend strongly on the packing, by about 0.14 eV (12%) on average, and by up to 1.6 eV. Finer k-points moved 16 layers' energies by at most 0.02 eV (0.3% on average). The layer is a perfect crystal with at most three molecules in its cell, on a flat face. So small a cell can space the heads unevenly, which overstates a layer's crowding. A real layer has disordered chains, domains and pinholes, and may rebuild the face, as thiolates do on Cu, Ag and Au by binding adatoms. The search started from the stated form of the head, with acidic protons free to move, so another form may be lower. No barrier to forming the layer, or to its falling apart, was calculated. The energies leave out the entropy that a gas loses on binding, and any solvent, so they don't by themselves say which density forms. ", "face": {"name": "4H-SiC(0001), with one OH on each top Si atom", "made": "The slab was cut from the bulk crystal, with 4 bilayers and an H-capped back. The lowest bilayer and its H are held. The best arrangements from annealing with the learned potential PET-MAD-S were at most 0.01 eV lower in DFT. It keeps the lattice constants of r²SCAN+rVV10, and was relaxed again in each layer's own cell.", "reference": "In some cells the clean face takes another form, which in rev-vdW-DF2 lowers its energy by 0.17 eV per nm², and changes its work function by +0.25 eV. The energies and changes of work function all count from that form, whose gain per area and vacuum level are from runs in one such cell.", "caveat": "The full, ordered layer is an idealised ending. It ends on a hexagonally stacked bilayer, which is one of this polytype's two sorts of terrace."}, "molecule": {"formula": "C₁₅H₃₅NOSi", "smiles": "CN(C)[Si](C)(C)CCCCCCCCCCCO", "R": "11-hydroxyundecyl"}, "equation": "O–H* + R–SiMe₂(NMe₂) → O–SiMe₂R* + HNMe₂", "notation": "* marks what is on the face, and a negative energy is downhill from the clean face and the gas. A tilt is from the face's normal, and the thickness runs from the clean face's highest atom to each molecule's highest, both other than H, and is averaged over the cell's molecules. The change of work function is that of the vacuum level over the face, against that under the slab. It leaves out band bending.", "layers": [{"molecules_per_nm²": 3.05, "area_per_molecule_Å²": 32.8, "molecules_in_the_cell": 1, "k_points": "3×3", "energy_of_the_equation_per_molecule_eV": {"rev-vdW-DF2": -0.88, "r²SCAN+rVV10": -0.95, "optB88-vdW": -1.38, "BEEF-vdW": -0.61}, "energy_per_area_in_rev-vdW-DF2_eV_per_nm²": -2.7, "change_of_work_function_eV": {"rev-vdW-DF2": -0.58, "r²SCAN+rVV10": -0.56, "optB88-vdW": -0.57, "BEEF-vdW": -0.54}, "tilt_of_each_tail_degrees": [49], "thickness_Å": 12.1, "gauche_bonds_within_the_cell's_tails": 0, "each_molecule's_bonds_to_the_face_Å": ["Si–O 1.68"], "packings_relaxed_with_the_potential": 80, "DFT's_other_packings_above_it_eV_per_molecule": [0.02, 0.02]}, {"molecules_per_nm²": 2.44, "area_per_molecule_Å²": 40.9, "molecules_in_the_cell": 1, "k_points": "2×3", "energy_of_the_equation_per_molecule_eV": {"rev-vdW-DF2": -0.85, "r²SCAN+rVV10": -0.96, "optB88-vdW": -1.36, "BEEF-vdW": -0.48}, "energy_per_area_in_rev-vdW-DF2_eV_per_nm²": -2.1, "change_of_work_function_eV": {"rev-vdW-DF2": 0.35, "r²SCAN+rVV10": 0.37, "optB88-vdW": 0.36, "BEEF-vdW": 0.37}, "tilt_of_each_tail_degrees": [62], "thickness_Å": 9.5, "gauche_bonds_within_the_cell's_tails": 0, "each_molecule's_bonds_to_the_face_Å": ["Si–O 1.68"], "packings_relaxed_with_the_potential": 80, "DFT's_other_packings_above_it_eV_per_molecule": [0.03, 0.08]}, {"molecules_per_nm²": 2.04, "area_per_molecule_Å²": 49.1, "molecules_in_the_cell": 1, "k_points": "2×3", "energy_of_the_equation_per_molecule_eV": {"rev-vdW-DF2": -0.95, "r²SCAN+rVV10": -1.03, "optB88-vdW": -1.45, "BEEF-vdW": -0.69}, "energy_per_area_in_rev-vdW-DF2_eV_per_nm²": -1.9, "change_of_work_function_eV": {"rev-vdW-DF2": 0.17, "r²SCAN+rVV10": 0.19, "optB88-vdW": 0.17, "BEEF-vdW": 0.18}, "tilt_of_each_tail_degrees": [68], "thickness_Å": 8.1, "gauche_bonds_within_the_cell's_tails": 0, "each_molecule's_bonds_to_the_face_Å": ["Si–O 1.68"], "packings_relaxed_with_the_potential": 80, "DFT's_other_packings_above_it_eV_per_molecule": [0.02, 0.18]}], "between_the_densities": {"molecules_per_nm²_with_the_lowest_energy_per_molecule": {"rev-vdW-DF2": 2.04, "r²SCAN+rVV10": 2.04, "optB88-vdW": 2.04, "BEEF-vdW": 2.04}, "one_density_is_within_0.05_eV_of_the_lowest_in_every_method": true, "energy_of_each_added_molecule_eV": {"from 2.04 to 2.44 per nm²": {"rev-vdW-DF2": -0.4, "r²SCAN+rVV10": -0.6, "optB88-vdW": -0.9, "BEEF-vdW": 0.5}, "from 2.44 to 3.05 per nm²": {"rev-vdW-DF2": -1.0, "r²SCAN+rVV10": -0.9, "optB88-vdW": -1.5, "BEEF-vdW": -1.1}}, "note": "An added molecule's energy is a small difference between two layers, which magnifies their errors several times."}, "structure_of_one_layer": {"molecules_per_nm²": 2.44, "cell_Å": [[-5.326, -6.15, 0.0], [2.663, -4.612, 0.0], [0.0, 0.0, 48.0]], "atoms_Å": ["C -2.66 -7.69 2.10 held", "H -2.66 -7.69 1.00 held", "Si -1.78 -6.15 2.73 held", "C -1.77 -6.15 4.62", "Si -2.66 -7.69 5.25", "C -2.67 -7.69 7.14", "Si -0.89 -7.69 7.77", "C -0.90 -7.69 9.66", "Si -2.67 -7.68 10.27", "O -2.77 -7.55 11.94", "H -2.57 -8.40 12.40", "C 0.00 -6.15 2.10 held", "H 0.00 -6.15 1.00 held", "Si 0.89 -4.61 2.73 held", "C 0.89 -4.61 4.63", "Si 0.00 -6.15 5.26", "C 0.00 -6.15 7.16", "Si -0.89 -1.54 7.81", "C -0.89 -1.54 9.72", "Si -0.02 -6.15 10.30", "O -0.15 -6.20 11.95", "H -0.15 -7.13 12.28", "C -2.66 -4.61 2.10 held", "H -2.66 -4.61 1.00 held", "Si -1.78 -3.08 2.73 held", "C -1.78 -3.07 4.62", "Si -2.66 -4.61 5.26", "C -2.66 -4.61 7.14", "Si -0.88 -4.61 7.80", "C -0.88 -4.60 9.71", "Si -2.67 -4.60 10.27", "O -2.74 -4.45 11.93", "H -2.13 -5.06 12.41", "C 0.00 -3.08 2.10 held", "H 0.00 -3.07 1.00 held", "Si 0.89 -1.54 2.73 held", "C 0.89 -1.54 4.62", "Si -0.00 -3.07 5.26", "C -0.00 -3.07 7.15", "Si 1.77 -3.08 7.80", "C -3.57 -9.22 9.71", "Si -0.00 -3.07 10.40", "O 0.01 -3.06 12.05", "C 0.00 -0.00 2.10 held", "H 0.00 0.00 1.00 held", "Si -1.78 -9.22 2.73 held", "C -1.77 -9.23 4.63", "Si -0.00 -0.00 5.26", "C -0.00 -0.00 7.16", "Si -3.55 -6.15 7.77", "C -3.55 -6.14 9.66", "Si -5.32 -6.14 10.29", "O -5.22 -6.04 11.95", "H 3.56 -4.98 12.29", "Si 0.03 -2.99 13.73", "C -0.75 -1.46 14.45", "C 1.77 -2.87 14.44", "C -1.03 -4.39 14.44", "C -0.83 -4.78 15.92", "C -1.44 -6.16 16.16", "C -1.13 -6.86 17.48", "C -1.75 -8.26 17.49", "C -1.43 -9.15 18.69", "C -2.13 -10.50 18.57", "C -1.85 -11.47 19.72", "C -2.58 -12.80 19.56", "C -2.29 -13.79 20.68", "C -3.00 -15.12 20.46", "O -2.56 -16.05 21.47", "H -1.52 -1.02 13.81", "H -1.21 -1.76 15.41", "H 0.00 -0.70 14.68", "H 2.54 -3.47 13.95", "H 1.72 -3.20 15.50", "H 2.08 -1.82 14.46", "H -2.08 -4.07 14.30", "H -0.89 -5.29 13.83", "H -1.30 -4.03 16.59", "H 0.24 -4.81 16.18", "H -2.54 -6.10 16.03", "H -1.10 -6.83 15.34", "H -1.50 -6.27 18.34", "H -0.03 -6.94 17.60", "H -1.44 -8.79 16.57", "H -2.85 -8.15 17.41", "H -1.73 -8.65 19.63", "H -0.33 -9.30 18.75", "H -1.83 -10.98 17.62", "H -3.22 -10.34 18.49", "H -2.16 -11.01 20.68", "H -0.76 -11.65 19.80", "H -2.30 -13.25 18.58", "H -3.67 -12.61 19.50", "H -1.21 -13.98 20.76", "H -2.61 -13.37 21.65", "H -4.09 -14.98 20.51", "H -2.75 -15.51 19.45", "H -3.10 -16.86 21.41"]}, "run_times": ["rev-vdW-DF2 relaxation of a molecule in VASP, with the learned potential PET-MAD-S choosing the steps, 4 runs (53 atoms): 530 to 924 s each on 32 vCPUs (AMD EPYC, Intel Xeon).", "single points of a molecule in VASP, in rev-vdW-DF2, optB88-vdW, BEEF-vdW (53 atoms): 511 s on 32 vCPUs (Intel Xeon).", "single points of a molecule in VASP, in r²SCAN+rVV10 (53 atoms): 487 s on 32 vCPUs (Intel Xeon).", "rev-vdW-DF2 relaxation of a molecule in VASP, with the learned potential PET-MAD-S choosing the steps (10 atoms): 458 s on 8 vCPUs (AMD EPYC).", "single points of a molecule in VASP, in rev-vdW-DF2, optB88-vdW, BEEF-vdW (10 atoms): 708 s on 8 vCPUs (AMD EPYC).", "single points of a molecule in VASP, in r²SCAN+rVV10 (10 atoms): 599 s on 8 vCPUs (AMD EPYC).", "search over packings with the learned potential PET-MAD-S and D3, 3 runs (87 to 109 atoms): 817 to 983 s each on 16 vCPUs (AMD EPYC).", "rev-vdW-DF2 relaxation in VASP, with the learned potential PET-MAD-S choosing the steps, 14 runs (55 to 109 atoms): 222 to 781 s each on 32 vCPUs (AMD EPYC, Intel Xeon).", "rev-vdW-DF2 relaxation in VASP, with the learned potential PET-MAD-S choosing the steps, 2 runs (44 atoms): 324 to 506 s each on 16 vCPUs (AMD EPYC).", "single points in VASP, in rev-vdW-DF2, optB88-vdW, BEEF-vdW, 5 runs (55 to 109 atoms): 317 to 680 s each on 32 vCPUs (AMD EPYC, Intel Xeon).", "single points in VASP, in r²SCAN+rVV10, 6 runs (44 to 109 atoms): 292 to 759 s each on 32 vCPUs (AMD EPYC, Intel Xeon).", "single points in VASP, in rev-vdW-DF2, with spin, 3 runs (87 to 109 atoms): 262 to 531 s each on 32 vCPUs (AMD EPYC, Intel Xeon).", "single points in VASP, in rev-vdW-DF2, optB88-vdW, BEEF-vdW (44 atoms): 367 s on 16 vCPUs (Intel Xeon)."]}